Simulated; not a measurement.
{"formula": "Sr2Ag6P5", "space_group": "I4/mmm", "property": "plasma frequency and Fermi velocity", "method": {"name": "r²SCAN", "program": "The DFT code and BoltzTraP2 26.3.1", "known_error": "In our tests on 28 metals, its plasma frequencies missed the measured ones by 13% in the median and were mostly too high, most of all in the magnets Fe and FeSn, at 1.7 and 2.6 times the measured."}, "notes": ["BoltzTraP2 interpolated the bands from 218 irreducible k-points. The sums over the Fermi surface are at 300 K, without spin–orbit coupling. The plasma frequency is Drude's, unscreened. All electrons are taken to have one mean free path λ, which isn't calculated. Correlations that make electrons heavier are left out."], "values": {"plasma_frequency_eV": 2.92, "rms_fermi_velocity_1e5_m_per_s": 5.94, "resistivity_times_mean_free_path_1e-16_ohm_m2": 35.8, "lowest_plasma_frequency_eV": 2.55, "highest_plasma_frequency_eV": 3.09, "resistivity_times_mean_free_path_along_best_axis_1e-16_ohm_m2": 32.6, "resistivity_times_mean_free_path_along_worst_axis_1e-16_ohm_m2": 44.7}, "structure": {"cell": {"a": 4.341, "c": 27.242}, "sites": [["Sr", "4e", 0, 0, 0.1496], ["Ag", "4d", 0, 0.5, 0.25], ["Ag", "8g", 0, 0.5, 0.0543], ["P", "2a", 0, 0, 0], ["P", "4e", 0, 0, 0.3055], ["P", "4e", 0, 0, 0.3874]], "relaxed_in": "r²SCAN", "starting_structure": "a guess, made by putting other elements into another crystal's structure, and relaxing or resizing it with learned potentials"}, "ground_state": {"method": "r²SCAN", "program": "dft", "energy_above_hull_meV_per_atom": 81, "magnetic_order": "none"}, "notes_on_the_results": {"notes": ["The plasma frequency is 3.09 eV in the ab plane and 2.55 along c, with a root mean square of 2.92. On their own k-mesh, these sums have 0.18 states per eV and atom at the Fermi level.", "The resistivity times λ is 32.6 × 10⁻¹⁶ Ω m² in the ab plane and 44.7 along c, with a harmonic mean of 35.8."]}, "run_times": {"this_property": ["r²SCAN single point with band energies, 5 runs (13 atoms, 243 k-points): from 7 s (bands at 40 k-points) to 19 s (bands at 320 k-points) on 16 vCPUs (AMD EPYC), summing to 68 s.", "BoltzTraP2, band interpolation and Boltzmann transport, 3 runs (13 atoms, 6 bands): from 4 s (40 irreducible k-points) to 5 s (218 irreducible k-points) on 4 vCPUs (AMD EPYC), summing to 13 s.", "Together these used 19 vCPU-minutes."]}}